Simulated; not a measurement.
{"formula": "TiNi6Sn", "space_group": "P4/mmm", "property": "orbital make-up of the electronic states", "method": {"name": "r²SCAN, with Löwdin's projections of the states", "program": "our DFT code", "known_error": "In our tests on 61 crystals, our DFT code and VASP agreed within 0.05 eV on a centre and 1 point on a share nine times in ten, but another choice of orbitals often changes a share by 10 to 60% of itself, and typically moves a centre by 0.1 eV, or by 0.3 for an early metal's d and 0.7 for a metal's p."}, "notes": ["Our DFT code projects the states on free atoms' orbitals, made orthogonal by Löwdin's method, and our own script averages over energy, so counts and shares are approximate.", "A shell's centre is the mean energy of the middle 80% of its filled states, over all its element's atoms, and its marks are the means around their 10% and 90% points. Its count includes its share of the bonds, so a formally empty shell has one too.", "Energies are from the Fermi level, and states are counted down to −12 eV, or −17 for Ti 3d, Sn 5s and Sn 5p. A shell may have gaps between its marks, so its centre is a mean and needn't be a level. Weight in a distant band can pull a mark far out, and the centre too.", "Densities of states are of both spins, and are converged to about 5%, except beside narrow peaks and in dips. Those at the Fermi level are averaged over about 0.1 eV, so beside a steep edge they take in its tail.", "The rest of the states lies in shells that aren't named, such as most elements' outer s, or in no orbital, as between the atoms. Most metals' empty p shells aren't projected on, so their neighbours' counts and shares take in part of that weight.", "These states are calculated without spin–orbit coupling, which would split Sn 5p."], "values": {"filled_shells": {"Ti 3d": {"electrons_per_atom": 2.9, "centre_eV": -2.72, "lower_mark_eV": -4.5, "upper_mark_eV": -1.0}, "Ni 3d": {"electrons_per_atom": 8.9, "centre_eV": -1.98, "lower_mark_eV": -3.6, "upper_mark_eV": -0.7}, "Sn 5s": {"electrons_per_atom": 1.5, "centre_eV": -8.69, "lower_mark_eV": -10.9, "upper_mark_eV": -3.0}, "Sn 5p": {"electrons_per_atom": 3.0, "centre_eV": -4.69, "lower_mark_eV": -7.2, "upper_mark_eV": -1.9}}, "states_at_the_fermi_level_per_eV_per_atom": 0.29, "mean_states_per_eV_per_atom_in_ranges_from_the_fermi_level": {"−1.5 to 0 eV": 1.8, "−0.3 to 0 eV": 0.81, "0 to 0.3 eV": 0.21, "0 to 1.5 eV": 0.59}, "shares_at_the_fermi_level_percent": {"Ni 3d": 75, "Sn 5p": 8, "Ti 3d": 6, "Sn 5s": 1, "the rest": 11}, "states_at_the_fermi_level_per_eV_per_atom_of_its_element": {"Ti 3d": 0.15, "Ni 3d": 0.29, "Sn 5s": 0.016, "Sn 5p": 0.19}}, "structure": {"cell": {"a": 3.639, "c": 7.224}, "sites": [["Ti", "1a", 0, 0, 0], ["Ni", "1c", 0.5, 0.5, 0], ["Ni", "1d", 0.5, 0.5, 0.5], ["Ni", "4i", 0, 0.5, 0.2396], ["Sn", "1b", 0, 0, 0.5]], "relaxed_in": "r²SCAN", "starting_structure": "a guess, made by putting other elements into a structure that a learned potential had relaxed, and scaling its cell"}, "ground_state": {"method": "r²SCAN", "program": "our DFT code", "energy_above_hull_meV_per_atom": 4, "magnetic_order": "none"}, "notes_on_the_results": {"notes": ["Within 1.5 eV of the Fermi level the density of states, per eV and atom and averaged over about 0.1 eV, is highest (3.17) at −1.25 eV. It stays above half of that from −2.93 to −0.73 eV, which reaches beyond those 1.5 eV. Within 1.5 eV of the Fermi level it is lowest (0.21) at +0.15 eV."]}, "run_times": {"this_property": ["Our DFT code, r²SCAN single point with density of states (8 atoms, 500 k-points, 2,916-point k-mesh for the density of states): 92 s on 4 vCPUs (Intel Xeon)."]}}